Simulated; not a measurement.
{"property": "segregation of a dopant, solute or vacancy to a planar fault", "host": "CdTe", "host_structure": "zinc-blende", "fault": "intrinsic stacking fault on (1 1 1)", "guest": "N on a site of Te, at a charge of −1", "series": ["Guests on sites of Te at the intrinsic stacking fault on (1 1 1) in zinc-blende CdTe"], "definition": "A segregation energy is that of the cell with the guest at a site, less that with it at the reference, 8.1 Å from the fault's middle. A negative one means that the fault binds the guest. The cell has a uniform background of opposite charge, and no free carriers. The record is for this charge alone, which needn't be the stable one. The fault is polar: in r²SCAN an electron's potential energy steps by +0.015 eV across it, as the height rises towards the cation face. So a negative guest lies 0.015 eV higher anywhere above the fault, until free carriers screen the step. Its energies are shifted to count from the crystal on the other side, with the repeated cell's own field taken out. Every method takes r²SCAN's step, so they agree more than they otherwise would.", "method": "r²SCAN, with plane waves and PAW, in a fixed periodic cell of 120 sites, in which the faults lie 19 Å apart and the guest 16.1 Å from its images. The learned potential PET-MAD, which knows no charge, relaxed 20 starts, with the guest or its neighbours pushed off each site. r²SCAN relaxed every atom, from each ideal site, shaken and without symmetry. The plane waves faded out smoothly about a cutoff of 510 eV, with Gaussian smearing of 0.01 eV, and energies are taken to zero width. The k-mesh was 2×2×1, shifted off Γ. The DFT code's search for lower electronic states ran on each final structure, and included magnetic ones. HSE06 and PBEsol repeated the main sites as single points on r²SCAN's structures, at 480 and 480 eV. The structures were scaled by 0.990 for PBEsol, which brings the pure host to that functional's own volume. There is no spin–orbit coupling, and no vibration or temperature. Neighbours are listed out to 3.46 Å, or to 1.22 times the nearest one's distance if that is more.", "known_errors": "No segregation energy has been checked against a measurement. Wider or longer cells moved ten guests' energies by 0.003 eV (3%) on average, and at most by 0.019. A search with about three times the starts, and harder shakes, changed one of 32 cases drawn at random by over 0.01 eV: an interstitial H, by 0.08. None of those guests had a lone pair.", "segregation_energy_on_the_site_nearest_the_fault's_middle_eV": {"r2SCAN": 0.031, "HSE06": 0.024, "PBEsol": 0.032}, "agreement": "The methods agree on the sign. They span 0.008, or 28% of their mean size.", "lowest_site_near_the_fault": {"height_ang": -4.27, "segregation_energy_eV": {"r2SCAN": 0.015, "HSE06": 0.013, "PBEsol": 0.017}}, "sites": [{"height_ang": -0.48, "segregation_energy_eV": {"r2SCAN": 0.031, "HSE06": 0.024, "PBEsol": 0.032}, "r2SCAN": {"without_the_guest": {"stacking": "hexagonal", "neighbours_ang": "4 Cd at 2.842", "bader_charge_e": -0.63}, "neighbours_ang": "4 Cd at 2.193", "move_off_the_site_ang": 0.01, "bader_charge_e": -1.33, "gap_on_a_mesh_that_misses_the_band_edges_eV": 1.94}}, {"height_ang": 3.32, "segregation_energy_eV": {"r2SCAN": 0.028, "HSE06": 0.022, "PBEsol": 0.027}, "r2SCAN": {"without_the_guest": {"stacking": "hexagonal", "neighbours_ang": "4 Cd at 2.841", "bader_charge_e": -0.62}, "neighbours_ang": "4 Cd at 2.192", "move_off_the_site_ang": 0.01, "bader_charge_e": -1.33, "gap_on_a_mesh_that_misses_the_band_edges_eV": 1.92}}, {"height_ang": -4.27, "segregation_energy_eV": {"r2SCAN": 0.015, "HSE06": 0.013, "PBEsol": 0.017}, "r2SCAN": {"without_the_guest": {"stacking": "cubic", "neighbours_ang": "4 Cd at 2.841", "bader_charge_e": -0.62}, "neighbours_ang": "4 Cd at 2.192", "move_off_the_site_ang": 0.01, "bader_charge_e": -1.32, "gap_on_a_mesh_that_misses_the_band_edges_eV": 1.91}}, {"height_ang": 7.11, "segregation_energy_eV": {"r2SCAN": 0.021}, "r2SCAN": {"without_the_guest": {"stacking": "cubic", "neighbours_ang": "4 Cd at 2.839", "bader_charge_e": -0.62}, "neighbours_ang": "4 Cd at 2.192", "move_off_the_site_ang": 0.01, "bader_charge_e": -1.32, "gap_on_a_mesh_that_misses_the_band_edges_eV": 1.9}}, {"height_ang": -8.06, "role": "the reference", "stands_at_eV": 0.0, "r2SCAN": {"without_the_guest": {"stacking": "cubic", "neighbours_ang": "4 Cd at 2.839", "bader_charge_e": -0.62}, "neighbours_ang": "4 Cd at 2.192", "move_off_the_site_ang": 0.0, "bader_charge_e": -1.32, "gap_on_a_mesh_that_misses_the_band_edges_eV": 1.9}}], "clean_fault_r2SCAN": {"energy_mJ_per_m2": 9.3, "expansion_along_the_normal_ang": 0.017, "volume_for_each_site_ang3": 35.28}, "perfect_crystal_r2SCAN": {"space_group": "F-43m (216)", "unstrained_cell_to_which_the_indices_refer": {"a_ang": 6.558, "b_ang": 6.558, "c_ang": 6.558, "alpha": 90.0, "beta": 90.0, "gamma": 90.0}, "bulk_modulus_at_fixed_shape_and_sites_GPa": 40, "unstrained_gap_eV": 1.17}, "structures_r2SCAN": {"about": "The atoms are those nearest the guest, in Å from it, with z along the fault's normal.", "cell_ang": [[13.911, -8.031, 0.0], [0.0, 16.063, 0.0], [0.0, 0.0, 18.946]], "at_a_height_of_-0.48_ang": ["N 0.000 0.000 0.000", "Cd 1.791 1.033 0.729", "Cd -0.001 -0.001 -2.193", "Cd 0.000 -2.068 0.730", "Cd -1.791 1.033 0.730", "Te 2.253 1.300 3.644", "Te 0.000 -2.602 3.645", "Te -2.253 1.301 3.645", "Te 2.213 1.277 -3.681", "Te 0.000 -2.556 -3.681", "Te -2.213 1.278 -3.681", "Te 2.262 3.870 0.019", "Te -2.262 3.870 0.019", "Te 4.483 0.023 0.018", "Te -2.221 -3.895 0.019", "Te 2.221 -3.895 0.019", "Te -4.483 0.023 0.019", "Cd 0.000 -0.001 4.784"], "at_the_reference": ["N 0.000 0.000 0.000", "Cd 0.001 0.000 -2.190", "Cd -1.792 -1.034 0.724", "Cd 1.790 -1.034 0.726", "Cd 0.000 2.068 0.725", "Te -2.211 1.277 -3.670", "Te 2.212 1.277 -3.670", "Te -2.263 -1.306 3.628", "Te 2.263 -1.306 3.629", "Te 0.000 -2.553 -3.670", "Te 0.000 2.613 3.628", "Te 4.485 -0.031 0.025", "Te 2.216 3.900 0.025", "Te -2.269 -3.869 0.025", "Te 2.269 -3.869 0.024", "Te -4.486 -0.030 0.024", "Te -2.216 3.900 0.024"]}, "run_times": ["r²SCAN relaxation of the perfect crystal, in the DFT code (2 atoms): 9 s on 8 vCPUs (AMD EPYC).", "r²SCAN relaxation of a fault, with single points of it and of the perfect crystal, in the DFT code, 2 runs (10 to 28 atoms): 30 to 155 s each on 16 vCPUs (AMD EPYC).", "a search of a guest's sites and forms on the learned potential PET-MAD (120 atoms): 103 s on 16 vCPUs (AMD EPYC).", "r²SCAN runs of the wide cell without a guest, in the DFT code, 2 runs (120 atoms): 96 to 125 s each on 16 vCPUs (AMD EPYC, Intel Xeon).", "r²SCAN relaxation and single point of a guest at one site, in the DFT code, 5 runs (120 atoms): 469 to 1,025 s each on 16 vCPUs (AMD EPYC, Intel Xeon).", "HSE06 single points on r²SCAN's structures, in the DFT code (120 atoms): 141 s on one H100.", "PBEsol search for the perfect crystal's volume, in the DFT code (2 atoms): 4 s on 8 vCPUs (AMD EPYC).", "PBEsol single points on r²SCAN's structures, in the DFT code, 4 runs (120 atoms): 156 to 319 s each on 16 vCPUs (AMD EPYC, Intel Xeon)."]}